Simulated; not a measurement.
{"formula": "Sr5Cu2N4", "space_group": "P4/ncc", "property": "orbital make-up of the electronic states", "method": {"name": "r²SCAN, with Löwdin's projections of the states", "program": "our DFT code", "known_error": "In our tests on 61 crystals, our DFT code and VASP agreed within 0.05 eV on a centre and 1 point on a share nine times in ten, but another choice of orbitals often changes a share by 10 to 60% of itself, and typically moves a centre by 0.1 eV, or by 0.3 for an early metal's d and 0.7 for a metal's p."}, "notes": ["Our DFT code projects the states on free atoms' orbitals, made orthogonal by Löwdin's method, and our own script averages over energy, so counts and shares are approximate.", "A shell's centre is the mean energy of the middle 80% of its filled states, over all its element's atoms, and its marks are the means around their 10% and 90% points. Its count includes its share of the bonds, so a formally empty shell has one too.", "What a shell has below the lowest energy that is counted, as in the 2s bands of N, O and F, is left out, so its count can be short.", "Energies are from the valence-band top, and states are counted down to −12 eV. A shell may have gaps between its marks, so its centre is a mean and needn't be a level. Weight in a distant band can pull a mark far out, and the centre too.", "The shares of the highest filled and the lowest empty state are means over any states that are degenerate with them. Those within 0.3 eV can differ, since a flatter band nearby can outweigh that state.", "The rest of the states lies in shells that aren't named, such as most elements' outer s, or in no orbital, as between the atoms. Most metals' empty p shells aren't projected on, so their neighbours' counts and shares take in part of that weight.", "The empty d shell of Sr is projected on for the shares, and not for the counts.", "The d shell of Sr is wide enough to take in part of the neighbours' states, so its weight in the filled states can be too high."], "caution": "The crystal's structure or ground state is in some doubt; see the notes after the results.", "structure": {"origin_choice": 2, "cell": {"a": 8.604, "c": 12.569}, "sites": [["Sr", "4c", 0.25, 0.25, 0.1453], ["Sr", "16g", 0.0765, 0.6329, 0.0942], ["Cu", "8f", 0.0923, 0.9077, 0.25], ["N", "16g", 0.0504, 0.6402, 0.8907]], "relaxed_in": "r²SCAN", "starting_structure": "a guess, made by putting other elements into another crystal's structure, and relaxing or resizing it with learned potentials"}, "values": {"filled_shells": {"Cu 3d": {"electrons_per_atom": 9.5, "centre_eV": -2.7, "lower_mark_eV": -3.6, "upper_mark_eV": -1.1}, "N 2p": {"electrons_per_atom": 4.7, "centre_eV": -1.69, "lower_mark_eV": -3.7, "upper_mark_eV": -0.2}}, "shares_within_0.3_eV_of_the_valence_band_top_percent": {"N 2p": 58, "Cu 3d": 23, "Sr 4d": 15, "the rest": 4}, "shares_within_0.3_eV_of_the_conduction_band_bottom_percent": {"Sr 4d": 46, "N 2p": 14, "Cu 3d": 9, "the rest": 31}, "shares_of_the_highest_filled_state_percent": {"N 2p": 62, "Cu 3d": 22, "Sr 4d": 13, "the rest": 3}, "shares_of_the_lowest_empty_state_percent": {"Sr 4d": 44, "Cu 3d": 14, "N 2p": 5, "the rest": 37}}, "ground_state": {"method": "r²SCAN", "program": "our DFT code", "energy_above_hull_meV_per_atom": 9, "magnetic_order": "none"}, "notes_on_the_results": {"notes": ["The remaining notes are on the crystal's structure and ground state.", "In r²SCAN, a gap as narrow as this crystal's is often half the real one, or less."]}, "run_times": {"this_property": ["Our DFT code, r²SCAN single point with density of states, 2 runs (44 atoms, 48 k-points, 245-point k-mesh for the density of states): 94 s to 1.7 min each on 16 vCPUs (AMD EPYC).", "Of these, the runs added for the analysis of the shells (methods run: r²SCAN) used 25 vCPU-minutes.", "Of these, the runs added for the analysis of the band edges (methods run: r²SCAN) used 27 vCPU-minutes.", "A calculation may also rest on runs that weren't added for it."]}}